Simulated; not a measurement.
{"property": "how strain changes a point defect's energies", "host": "rutile SnO2", "formula": "SnO2", "defect": "Ag on a site of Sn", "symbol": "Ag_Sn", "method": "Plane-wave PAW DFT, in a supercell of 120 sites with one k-point away from Γ, Gaussian smearing of 0.01 eV and no symmetry, at 0 K and without vibrations, dispersion or spin–orbit coupling. Each charge starts from its own lowest site, structure and spin, which a search of many sites, rebonded shapes and random moves had found in r²SCAN and HSE06, without strain. HSE06 relaxed the atoms to 0.005 eV/Å without strain, and to 0.01 at each strain of the series. DD-r²SCAN and r²SCAN each moved the atoms again, without strain. Each method has its own lattice and elastic constants, and its cutoff's middle is 510 eV in HSE06, 570 eV in DD-r²SCAN and 570 eV in r²SCAN. DD-r²SCAN is a dielectric-dependent global hybrid on r²SCAN, whose 24.3% of exact exchange is the inverse of r²SCAN's optical permittivity. G₀W₀ gives only the slope of the host's gap, on r²SCAN's orbitals and lattice and among 4×4×4 k-points, and warned that its gap or screening isn't converged. Each relaxed cell was searched for lower electronic states, with an open shell's net spin held. A strained one starts from the unstrained structure and magnetic order, so another form may come lower under strain. Dipoles come from the stress less the perfect supercell's, averaged over the defect's own symmetry. Charged formation energies have Kumagai and Oba's correction, with r²SCAN's static permittivity and its slope in the strain. Their dipoles take the band edge's own slope, in place of the program's estimated offset.", "known_error": "Against measurements, and as a share of their mean size, HSE06 missed the volumes of 12 dopants in Si, Ge, GaAs and diamond by 20% on average, the pressure shifts of 16 levels in Si, Ge, GaAs and InP by 19%, and the traceless dipoles of 6 defects in Si and diamond by 26%, with every clear sign right. Most of those levels' shifts are largely the band's own. No other host was checked, and so no oxide or nitride.", "definitions": "Strain and stress are positive in tension. The conventional cell's a lies along x and its b in the plane of x and y, and tensors are listed as xx, yy, zz, yz, xz and xy. The elastic dipole is minus the formation energy's slope in the strain, with the atoms' chemical potentials fixed. The relaxation volume is that energy's slope in the pressure, where 1 Å³ is 6.24 meV/GPa. It's the crystal's change of volume at a fixed number of sites. An atom's listed neighbours are only its nearest, and may leave out bonds that are over about a tenth longer. A charged defect's values depend on where its electrons go, and have the Fermi level tied to the valence band's top unless they name the conduction band. Where a strain splits either edge, dipoles and slopes take its mean, while the series takes the highest valence state and the lowest conduction one. Under biaxial strain the crystal is a film on the named plane with a free face, and under uniaxial stress a bar along the named direction with free sides, both by linear elasticity. The values hold only for the printed form and its copies under the host's symmetry. Any form on an unlike site or along an unlike bond wasn't strained, though it can lie close in energy and have slopes of the other sign.", "notes": ["By the search it can also take the charge -2, at which it wasn't strained.", "All the methods share a supercell and k-point that needn't have the host's symmetry. Where an unpaired electron has nearly equal orbitals to choose from, that can pick one or turn the dipole."], "host_crystal": {"space_group": "P4_2/mnm", "a_b_c_Å": {"HSE06": [4.755, 4.755, 3.188], "DD-r²SCAN": [4.721, 4.721, 3.172], "r²SCAN": [4.76, 4.76, 3.201]}, "volume_per_atom_Å3": {"HSE06": 12.01, "DD-r²SCAN": 11.78, "r²SCAN": 12.08}, "bulk_modulus_GPa": {"HSE06": 206, "DD-r²SCAN": 227, "r²SCAN": 203}, "elastic_constants_in_HSE06_GPa": {"C11": 259, "C12": 173, "C13": 155, "C33": 454, "C44": 101, "C66": 206}, "band_gap_eV": {"HSE06": 2.94, "DD-r²SCAN": 4.32, "r²SCAN": 1.78}, "gap_under_pressure_meV_per_GPa": {"HSE06": 55.0, "DD-r²SCAN": 53.7, "r²SCAN": 53.5, "G₀W₀": 69.0}, "dipole_to_add_per_unit_charge_for_the_conduction_band_in_HSE06_eV": [10.5, 10.5, 15.2, 0.0, 0.0, 0.0]}, "states": [{"charge": 1, "net_spin_μB": 0, "structure_in_HSE06": {"point_group_within_0.1_Å": "mmm", "in_words": "One Ag has 6 O at 2.00 Å, and lies on a site of Sn, which in the perfect crystal has 6 neighbours at a mean 2.06 Å.", "nearest_atoms_Å": ["Ag 0.00 0.00 0.00", "O -1.41 -1.42 0.00", "O 1.41 1.42 0.00", "O -0.90 0.90 1.55", "O 0.90 -0.90 -1.55", "O 0.90 -0.90 1.55", "O -0.90 0.90 -1.55"]}, "Bader_charges_and_volumes_in_HSE06": "Ag +1.65 e and 10.7 Å³; the perfect host's O -1.32 e and 13.1 Å³; the perfect host's Sn +2.64 e and 9.8 Å³", "elastic_dipole_eV": {"HSE06": [-4.9, -4.9, -3.5, 0.0, 0.0, -2.6], "DD-r²SCAN": [-5.5, -5.5, -4.0, 0.0, 0.0, -2.7], "r²SCAN": [-4.1, -4.1, -2.0, 0.0, 0.0, -2.0]}, "relaxation_volume_Å3": {"HSE06": -3.6, "DD-r²SCAN": -3.7, "r²SCAN": -3.0}, "relaxation_volume_with_the_Fermi_level_at_the_conduction_band_Å3": {"HSE06": 5.2, "DD-r²SCAN": 4.9, "r²SCAN": 5.6}, "slopes_of_the_formation_energy": {"meV_per_%_of_biaxial_strain": {"(0 0 1)": {"HSE06": 73, "DD-r²SCAN": 82, "r²SCAN": 69}}, "meV_per_%_of_strain_under_uniaxial_stress": {"[1 0 0]": {"HSE06": 15, "DD-r²SCAN": 16, "r²SCAN": 14}}}}, {"charge": 0, "net_spin_μB": 1, "structure_in_HSE06": {"point_group_within_0.04_Å": "2/m", "in_words": "One Ag has 6 O at 2.02 to 2.16 Å, and lies on a site of Sn, which in the perfect crystal has 6 neighbours at a mean 2.06 Å. The largest moments, in μB, are 0.34 on Ag, 0.22 on O and 0.22 on O.", "nearest_atoms_Å": ["Ag 0.00 0.00 0.00", "O -1.42 -1.43 0.00", "O -0.89 0.89 1.57", "O 0.89 -0.89 -1.57", "O 1.42 1.43 0.00", "O 0.96 -0.96 1.68", "O -0.96 0.96 -1.68"]}, "Bader_charges_and_volumes_in_HSE06": "Ag +1.52 e and 11.5 Å³", "elastic_dipole_eV": {"HSE06": [-2.0, -2.0, 1.6, -2.1, 2.1, -2.3], "DD-r²SCAN": [-2.4, -2.4, 1.5, -2.1, 2.1, -2.6], "r²SCAN": [-1.5, -1.5, 2.7, -1.9, 1.9, -2.1]}, "relaxation_volume_Å3": {"HSE06": -1.1, "DD-r²SCAN": -1.2, "r²SCAN": -0.6}, "slopes_of_the_formation_energy": {"meV_per_%_of_biaxial_strain": {"(0 0 1)": {"HSE06": 50, "DD-r²SCAN": 59, "r²SCAN": 49}}, "meV_per_%_of_strain_under_uniaxial_stress": {"[1 0 0]": {"HSE06": 10, "DD-r²SCAN": 12, "r²SCAN": 10}}}}, {"charge": -1, "net_spin_μB": 2, "structure_in_HSE06": {"point_group_within_0.04_Å": "mmm", "in_words": "One Ag has 6 O at 2.11 to 2.13 Å, and lies on a site of Sn, which in the perfect crystal has 6 neighbours at a mean 2.06 Å. The largest moments, in μB, are 0.88 on Ag, 0.17 on O, 0.17 on O and 0.17 on O.", "nearest_atoms_Å": ["Ag 0.00 0.00 0.00", "O -1.50 -1.49 0.00", "O 1.50 1.49 0.00", "O -0.94 0.94 1.67", "O 0.94 -0.94 -1.67", "O 0.94 -0.94 1.67", "O -0.94 0.94 -1.67"]}, "Bader_charges_and_volumes_in_HSE06": "Ag +1.39 e and 12.4 Å³", "elastic_dipole_eV": {"HSE06": [4.6, 4.6, 5.8, 0.0, 0.0, 1.0], "DD-r²SCAN": [4.8, 4.8, 5.7, 0.0, 0.0, 1.0], "r²SCAN": [5.0, 5.0, 6.2, 0.0, 0.0, 1.0]}, "relaxation_volume_Å3": {"HSE06": 3.7, "DD-r²SCAN": 3.5, "r²SCAN": 4.1}, "relaxation_volume_with_the_Fermi_level_at_the_conduction_band_Å3": {"HSE06": -5.1, "DD-r²SCAN": -5.1, "r²SCAN": -4.5}, "slopes_of_the_formation_energy": {"meV_per_%_of_biaxial_strain": {"(0 0 1)": {"HSE06": -53, "DD-r²SCAN": -56, "r²SCAN": -56}}, "meV_per_%_of_strain_under_uniaxial_stress": {"[1 0 0]": {"HSE06": -11, "DD-r²SCAN": -11, "r²SCAN": -11}}}}], "levels": [{"transition": "(+1/0)", "above_the_valence_band_eV": {"HSE06": 0.89, "DD-r²SCAN": 1.33, "r²SCAN": 0.29}, "growth_of_its_distance_from_the_valence_band_meV_per_GPa": {"HSE06": 16, "DD-r²SCAN": 16, "r²SCAN": 15}, "growth_of_its_distance_from_the_conduction_band_meV_per_GPa": {"HSE06": 39, "DD-r²SCAN": 38, "r²SCAN": 39}}, {"transition": "(0/-1)", "above_the_valence_band_eV": {"HSE06": 1.45, "DD-r²SCAN": 1.88, "r²SCAN": 0.88}, "growth_of_its_distance_from_the_valence_band_meV_per_GPa": {"HSE06": 30, "DD-r²SCAN": 29, "r²SCAN": 29}, "growth_of_its_distance_from_the_conduction_band_meV_per_GPa": {"HSE06": 25, "DD-r²SCAN": 24, "r²SCAN": 24}}], "agreement_of_the_methods": "Each of the defect's volumes and slopes has 3 methods. Of the 15 that aren't close to zero, they agree on every sign, and their range is a median 12% of the largest size. They agree on the order of the charges' volumes.", "series_in_HSE06": {"hydrostatic_pressure": {"volume_change_%": [-1.5, 0.0, 1.5], "pressure_GPa": [3.22, 0.0, -2.96], "band_gap_eV": [3.117, 2.944, 2.778], "charge_+1": {"change_in_formation_energy_meV": [-72, 0, 64], "the_same_at_the_conduction_band_meV": [101, 0, -103], "mean_distance_from_Ag_to_its_6_nearest_O_Å": [1.989, 2.0, 2.011]}, "charge_0": {"change_in_formation_energy_meV": [-24, 0, 17], "mean_distance_from_Ag_to_its_6_nearest_O_Å": [2.053, 2.065, 2.077]}, "charge_-1": {"change_in_formation_energy_meV": [71, 0, -73], "mean_distance_from_Ag_to_its_6_nearest_O_Å": [2.114, 2.127, 2.141]}, "(+1/0)_above_the_valence_band_eV": [0.934, 0.886, 0.839], "(0/-1)_above_the_valence_band_eV": [1.545, 1.449, 1.36]}, "biaxial_strain_on_(0 0 1)": {"strain_%": [-2.0, -1.0, 0.0, 1.0, 2.0], "stress_GPa": [-6.99, -3.38, 0.0, 3.14, 6.02], "volume_change_per_unit_strain": 1.32, "band_gap_eV": [3.184, 3.058, 2.944, 2.844, 2.76], "rise_of_the_valence_top_beyond_its_mean_slope_meV": [-8, -2, 0, -2, -9], "charge_+1": {"change_in_formation_energy_meV": [-164, -76, 0, 64, 116], "the_same_at_the_conduction_band_meV": [76, 38, 0, -36, -68], "mean_distance_from_Ag_to_its_6_nearest_O_Å": [1.985, 1.993, 2.0, 2.007, 2.014]}, "charge_0": {"change_in_formation_energy_meV": [-135, -60, 0, -1, -54], "mean_distance_from_Ag_to_its_6_nearest_O_Å": [2.049, 2.057, 2.065, 2.066, 2.075]}, "charge_-1": {"change_in_formation_energy_meV": [108, 54, 0, -51, -99], "mean_distance_from_Ag_to_its_6_nearest_O_Å": [2.108, 2.118, 2.127, 2.137, 2.147]}, "(+1/0)_above_the_valence_band_eV": [0.914, 0.902, 0.886, 0.821, 0.716], "(0/-1)_above_the_valence_band_eV": [1.693, 1.563, 1.449, 1.399, 1.404]}, "uniaxial_stress_along_[1 0 0]": {"strain_%": [-1.0, 0.0, 1.0], "stress_GPa": [-1.34, 0.0, 1.36], "volume_change_per_unit_strain": 0.27, "band_gap_eV": [2.968, 2.944, 2.923], "charge_+1": {"change_in_formation_energy_meV": [-18, 0, 12], "the_same_at_the_conduction_band_meV": [6, 0, -10], "mean_distance_from_Ag_to_its_6_nearest_O_Å": [1.999, 2.0, 2.002]}, "charge_0": {"change_in_formation_energy_meV": [-12, 0, 9], "mean_distance_from_Ag_to_its_6_nearest_O_Å": [2.064, 2.065, 2.066]}, "charge_-1": {"change_in_formation_energy_meV": [12, 0, -10], "mean_distance_from_Ag_to_its_6_nearest_O_Å": [2.125, 2.127, 2.13]}, "(+1/0)_above_the_valence_band_eV": [0.893, 0.886, 0.884], "(0/-1)_above_the_valence_band_eV": [1.473, 1.449, 1.43]}}, "run_times": ["HSE06 relaxation and search for lower states of the perfect supercell, in the DFT code (120 atoms): 27 s on one H200.", "HSE06 relaxation and search for lower states, in the DFT code, 3 runs (120 atoms): 28 to 32 s each on one H100.", "HSE06 relaxations and searches for lower states under strain of the perfect supercell, in the DFT code, 2 runs (120 atoms): 42 to 43 s each on one H200.", "HSE06 relaxations and searches for lower states under strain of the perfect supercell, in the DFT code (120 atoms): 67 s on one H100.", "HSE06 relaxations and searches for lower states under strain, in the DFT code, 3 runs (120 atoms): 149 to 226 s each on one H100.", "DD-r²SCAN relaxation and search for lower states of the perfect supercell, in the DFT code (120 atoms): 31 s on one H200.", "DD-r²SCAN relaxation and search for lower states, in the DFT code, 3 runs (120 atoms): 39 to 52 s each on one H100.", "r²SCAN relaxation and search for lower states of the perfect supercell, in the DFT code (120 atoms): 69 s on 8 vCPUs (AMD EPYC).", "r²SCAN relaxation and search for lower states, in the DFT code, 3 runs (120 atoms): 299 to 626 s each on 8 vCPUs (AMD EPYC, Intel Xeon)."]}